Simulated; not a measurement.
{"property": "how strain changes a point defect's energies", "host": "β-Ga2O3", "formula": "Ga2O3", "defect": "N on a site of O paired with an interstitial Li", "symbol": "N_O–Li_i", "method": "Plane-wave PAW DFT in our DFT code, in a supercell of 170 sites with one k-point away from Γ, Gaussian smearing of 0.01 eV and no symmetry, at 0 K and without vibrations, dispersion or spin–orbit coupling. Each charge starts from its own lowest site, structure and spin, which a search of many sites, rebonded shapes and random moves had found in r²SCAN and HSE06, without strain and with an older build. HSE06 relaxed the atoms to 0.005 eV/Å without strain, and to 0.01 at each strain of the series. DD-r²SCAN and r²SCAN each moved the atoms again, without strain. Each method has its own lattice and elastic constants, and its cutoff's middle is 510 eV in HSE06, 570 eV in DD-r²SCAN and 570 eV in r²SCAN. DD-r²SCAN is a dielectric-dependent global hybrid on r²SCAN, whose 26.5% of exact exchange is the inverse of r²SCAN's optical permittivity. G₀W₀ gives only the slope of the host's gap, on r²SCAN's orbitals and lattice and among 4×2×2 k-points, and warned that its gap or screening isn't converged. Each relaxed cell was searched for lower electronic states. A strained one starts from the unstrained structure and magnetic order, so another form may come lower under strain. Dipoles come from the stress less the perfect supercell's, averaged over the defect's own symmetry.", "known_error": "Against measurements, and as a share of their mean size, HSE06 missed the volumes of 12 dopants in Si, Ge, GaAs and diamond by 20% on average, the pressure shifts of 16 levels in Si, Ge, GaAs and InP by 19%, and the traceless dipoles of 6 defects in Si and diamond by 26%, with every clear sign right. Most of those levels' shifts are largely the band's own. No other host was checked, and so no oxide or nitride.", "definitions": "Strain and stress are positive in tension. The conventional cell's a lies along x and its b in the plane of x and y, and tensors are listed as xx, yy, zz, yz, xz and xy. The elastic dipole is minus the formation energy's slope in the strain, with the atoms' chemical potentials fixed. The relaxation volume is that energy's slope in the pressure, where 1 Å³ is 6.24 meV/GPa. It's the crystal's change of volume at a fixed number of sites. An atom's listed neighbours are only its nearest, and may leave out bonds that are over about a tenth longer. Under biaxial strain the crystal is a film on the named plane with a free face, and under uniaxial stress a bar along the named direction with free sides, both by linear elasticity. The values hold only for the printed form and its copies under the host's symmetry. Any form on an unlike site or along an unlike bond wasn't strained, though it can lie close in energy and have slopes of the other sign.", "notes": ["By the search it can also take the charge +1 and +2, at which it wasn't strained."], "host_crystal": {"space_group": "C2/m", "a_b_c_Å": {"HSE06": [12.279, 3.042, 5.808], "DD-r²SCAN": [12.163, 3.017, 5.77], "r²SCAN": [12.256, 3.04, 5.809]}, "β_in_HSE06_degrees": 103.8, "volume_per_atom_Å3": {"HSE06": 10.53, "DD-r²SCAN": 10.28, "r²SCAN": 10.51}, "bulk_modulus_GPa": {"HSE06": 181, "DD-r²SCAN": 197, "r²SCAN": 181}, "elastic_constants_in_HSE06_GPa": {"C11": 246, "C12": 127, "C13": 135, "C15": -19, "C22": 357, "C23": 81, "C25": 14, "C33": 358, "C35": 8, "C44": 52, "C46": 18, "C55": 76, "C66": 99}, "band_gap_eV": {"HSE06": 4.19, "DD-r²SCAN": 5.74, "r²SCAN": 3.02}, "gap_under_pressure_meV_per_GPa": {"HSE06": 46.3, "DD-r²SCAN": 44.7, "r²SCAN": 45.0, "G₀W₀": 53.8}}, "states": [{"charge": 0, "net_spin_μB": 0, "structure_in_HSE06": {"point_group_within_0.1_Å": "1", "in_words": "One N has 4 Ga at 1.86 to 1.98 Å, and lies on a site of O, which in the perfect crystal has 4 neighbours at a mean 2.01 Å. One Li lies between the sites, with 3 O at 1.76 to 1.83 Å, 1 O at 2.12 Å and 2 Ga at 2.30 to 2.34 Å. The host's other largest moves are Ga by 0.30 Å.", "nearest_atoms_Å": ["N -0.74 -0.79 1.43", "Li 0.76 0.79 -1.43", "O 2.31 0.76 -2.27", "O -0.28 -0.70 -1.20", "O -0.35 2.21 -1.14", "Ga -2.08 -0.79 2.72", "Ga -0.82 0.71 0.24", "Ga 1.07 -0.78 2.13", "Ga -0.61 -2.22 0.08", "O 1.36 0.84 0.60", "Ga 2.89 0.76 -0.47"]}, "Bader_charges_and_volumes_in_HSE06": "N -1.65 e and 12.5 Å³; Li +0.87 e and 2.5 Å³; the perfect host's Ga +2.01 e and 7.7 Å³; the perfect host's O -1.34 e and 12.4 Å³", "elastic_dipole_eV": {"HSE06": [15.0, 7.5, 4.3, -1.0, 2.2, -0.4], "DD-r²SCAN": [16.2, 8.5, 4.7, -1.0, 2.4, -0.4], "r²SCAN": [15.5, 7.9, 4.5, -0.8, 2.2, -0.4]}, "relaxation_volume_Å3": {"HSE06": 8.8, "DD-r²SCAN": 8.9, "r²SCAN": 9.3}, "slopes_of_the_formation_energy": {"meV_per_%_of_biaxial_strain": {"(0 0 1)": {"HSE06": -202, "DD-r²SCAN": -222, "r²SCAN": -210}}, "meV_per_%_of_strain_under_uniaxial_stress": {"[1 0 0]": {"HSE06": -121, "DD-r²SCAN": -131, "r²SCAN": -125}}}}], "agreement_of_the_methods": "Each of the defect's volumes and slopes has 3 methods. Of the 3 that aren't close to zero, they agree on every sign, and their range is a median 7% of the largest size. With r²SCAN in VASP at 600 eV, on the same lattice, elastic constants and k-points, the relaxation volume of the charge 0 is 9.4 Å³ against 9.3, which differs by 1% of the host's volume per atom. Its dipole's components change by up to 0.3 eV and its principal values by 0.3, of at most 15.9.", "series_in_HSE06": {"hydrostatic_pressure": {"volume_change_%": [-1.5, 0.0, 1.5], "pressure_GPa": [2.8, 0.0, -2.63], "band_gap_eV": [4.316, 4.19, 4.065], "charge_0": {"change_in_formation_energy_meV": [154, 0, -146], "mean_distance_from_N_to_its_4_nearest_Ga_Å": [1.913, 1.923, 1.932], "mean_distance_from_Li_to_its_3_nearest_O_Å": [1.793, 1.805, 1.818]}}, "biaxial_strain_on_(0 0 1)": {"strain_%": [-2.0, -1.0, 0.0, 1.0, 2.0], "stress_GPa": [-7.17, -3.62, 0.0, 3.62, 7.17], "volume_change_per_unit_strain": 1.39, "band_gap_eV": [4.386, 4.293, 4.19, 4.038, 3.861], "charge_0": {"change_in_formation_energy_meV": [444, 212, 0, -195, -376], "mean_distance_from_N_to_its_4_nearest_Ga_Å": [1.906, 1.914, 1.923, 1.931, 1.941], "mean_distance_from_Li_to_its_3_nearest_O_Å": [1.771, 1.788, 1.805, 1.823, 1.842]}}, "uniaxial_stress_along_[1 0 0]": {"strain_%": [-1.0, 0.0, 1.0], "stress_GPa": [-1.6, 0.0, 1.59], "volume_change_per_unit_strain": 0.39, "band_gap_eV": [4.221, 4.19, 4.157], "charge_0": {"change_in_formation_energy_meV": [121, 0, -122], "mean_distance_from_N_to_its_4_nearest_Ga_Å": [1.919, 1.923, 1.926], "mean_distance_from_Li_to_its_3_nearest_O_Å": [1.8, 1.805, 1.812]}}}, "run_times": ["HSE06 relaxation and search for lower states of the perfect supercell, in our DFT code (170 atoms): 29 s on one H200.", "HSE06 relaxation and search for lower states, in our DFT code (171 atoms): 33 s on one H100.", "HSE06 relaxations and searches for lower states under strain of the perfect supercell, in our DFT code, 2 runs (170 atoms): 53 to 57 s each on one H200.", "HSE06 relaxations and searches for lower states under strain of the perfect supercell, in our DFT code (170 atoms): 91 s on one H100.", "HSE06 relaxations and searches for lower states under strain, in our DFT code (171 atoms): 201 s on one H100.", "DD-r²SCAN relaxation and search for lower states of the perfect supercell, in our DFT code (170 atoms): 42 s on one H200.", "DD-r²SCAN relaxation and search for lower states, in our DFT code (171 atoms): 47 s on one H100.", "r²SCAN relaxation and search for lower states of the perfect supercell, in our DFT code (170 atoms): 139 s on 8 vCPUs (AMD EPYC).", "r²SCAN relaxation and search for lower states, in our DFT code (171 atoms): 525 s on 8 vCPUs (Intel Xeon)."]}